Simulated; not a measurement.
{"property": "how strain changes a point defect's energies", "host": "zinc-blende ZnSe", "formula": "ZnSe", "defect": "an interstitial H", "symbol": "H_i", "method": "Plane-wave PAW DFT, in a supercell of 256 sites with one k-point away from Γ, Gaussian smearing of 0.01 eV and no symmetry, at 0 K and without vibrations, dispersion or spin–orbit coupling. Each charge starts from its own lowest site, structure and spin, which a search of many sites, rebonded shapes and random moves had found in r²SCAN and HSE06, without strain and with an older build. HSE06 relaxed the atoms to 0.005 eV/Å without strain, and to 0.01 at each strain of the series. DD-r²SCAN and r²SCAN each moved the atoms again, without strain. Each method has its own lattice and elastic constants, and its cutoff's middle is 510 eV in HSE06, 570 eV in DD-r²SCAN and 570 eV in r²SCAN. DD-r²SCAN is a dielectric-dependent global hybrid on r²SCAN, whose 15.6% of exact exchange is the inverse of r²SCAN's optical permittivity. G₀W₀ gives only the slope of the host's gap, on r²SCAN's orbitals and lattice and among 6×6×6 k-points. Each relaxed cell was searched for lower electronic states. A strained one starts from the unstrained structure and magnetic order, so another form may come lower under strain. Dipoles come from the stress less the perfect supercell's, averaged over the defect's own symmetry. Charged formation energies have Kumagai and Oba's correction, with r²SCAN's static permittivity and its slope in the strain. Their dipoles take the band edge's own slope, in place of the program's estimated offset.", "known_error": "Against measurements, and as a share of their mean size, HSE06 missed the volumes of 12 dopants in Si, Ge, GaAs and diamond by 20% on average, the pressure shifts of 16 levels in Si, Ge, GaAs and InP by 19%, and the traceless dipoles of 6 defects in Si and diamond by 26%, with every clear sign right. Most of those levels' shifts are largely the band's own. No other host was checked, and so no oxide or nitride.", "definitions": "Strain and stress are positive in tension. The conventional cell's a lies along x and its b in the plane of x and y, and tensors are listed as xx, yy, zz, yz, xz and xy. The elastic dipole is minus the formation energy's slope in the strain, with the atoms' chemical potentials fixed. The relaxation volume is that energy's slope in the pressure, where 1 Å³ is 6.24 meV/GPa. It's the crystal's change of volume at a fixed number of sites. An atom's listed neighbours are only its nearest, and may leave out bonds that are over about a tenth longer. A charged defect's values depend on where its electrons go, and have the Fermi level tied to the valence band's top unless they name the conduction band. Where a strain splits either edge, dipoles and slopes take its mean, while the series takes the highest valence state and the lowest conduction one. Under biaxial strain the crystal is a film on the named plane with a free face, and under uniaxial stress a bar along the named direction with free sides, both by linear elasticity. Slopes are for the printed orientation under each equivalent plane or direction. The series takes at each sign the one that lowers the energy most, as if the defect could turn. Each charge is oriented and turned by itself, so the difference of two charges' printed slopes needn't be a level's.", "notes": ["At a biaxial strain of -2% in HSE06, the charge +1 may have changed its form, as an atom moved 0.36 Å."], "host_crystal": {"space_group": "F-43m", "a_b_c_Å": {"HSE06": [5.701, 5.701, 5.701], "DD-r²SCAN": [5.664, 5.664, 5.664], "r²SCAN": [5.667, 5.667, 5.667]}, "volume_per_atom_Å3": {"HSE06": 23.16, "DD-r²SCAN": 22.71, "r²SCAN": 22.74}, "bulk_modulus_GPa": {"HSE06": 62, "DD-r²SCAN": 67, "r²SCAN": 65}, "elastic_constants_in_HSE06_GPa": {"C11": 87, "C12": 50, "C44": 40}, "band_gap_eV": {"HSE06": 2.34, "DD-r²SCAN": 2.82, "r²SCAN": 1.88}, "gap_under_pressure_meV_per_GPa": {"HSE06": 72.2, "DD-r²SCAN": 69.9, "r²SCAN": 65.7, "G₀W₀": 77.5}, "dipole_to_add_per_unit_charge_for_the_conduction_band_in_HSE06_eV": [4.5, 4.5, 4.5, 0.0, 0.0, 0.0]}, "states": [{"charge": 1, "net_spin_μB": 0, "structure_in_HSE06": {"point_group_within_0.04_Å": "3m", "in_words": "One H lies between the sites, with 1 Se at 1.47 Å. The host's other largest moves are Zn by 0.75 Å and Se by 0.41 Å.", "nearest_atoms_Å": ["H 0.00 0.00 0.00", "Se 0.85 0.84 0.85", "Zn -1.25 -1.26 -1.25"]}, "Bader_charges_and_volumes_in_HSE06": "H -0.12 e and 7.1 Å³; the perfect host's Se -0.86 e and 31.6 Å³; the perfect host's Zn +0.86 e and 14.7 Å³", "elastic_dipole_eV": {"HSE06": [6.2, 6.2, 6.2, 0.9, 0.9, 0.9], "DD-r²SCAN": [6.4, 6.4, 6.4, 0.8, 0.8, 0.8], "r²SCAN": [6.2, 6.2, 6.2, 0.8, 0.8, 0.8]}, "relaxation_volume_Å3": {"HSE06": 15.9, "DD-r²SCAN": 15.3, "r²SCAN": 15.3}, "relaxation_volume_with_the_Fermi_level_at_the_conduction_band_Å3": {"HSE06": 27.5, "DD-r²SCAN": 26.5, "r²SCAN": 25.8}, "slopes_of_the_formation_energy": {"meV_per_%_of_biaxial_strain": {"(0 0 1), (0 1 0), (1 0 0)": {"HSE06": -53, "DD-r²SCAN": -53, "r²SCAN": -52}}, "meV_per_%_of_strain_under_uniaxial_stress": {"[1 1 0], [0 1 1], [1 0 1]": {"HSE06": -35, "DD-r²SCAN": -35, "r²SCAN": -34}, "[1 -1 0], [1 0 -1], [0 1 -1]": {"HSE06": -18, "DD-r²SCAN": -18, "r²SCAN": -19}}}}, {"charge": -1, "net_spin_μB": 0, "structure_in_HSE06": {"point_group_within_0.04_Å": "mm2", "in_words": "One H lies between the sites, with 2 Zn at 1.76 to 1.77 Å. One Zn has 1 H at 1.76 Å, 3 Se at 2.47 to 2.48 Å, 1 Se at 2.94 Å and 1 Zn at 2.96 Å, and lies 0.63 Å from a site of Zn, which in the perfect crystal has 4 neighbours at a mean 2.47 Å. The host's other largest moves are Zn by 0.63 Å.", "nearest_atoms_Å": ["Zn -0.52 -0.48 0.52", "H 0.52 0.48 -0.52", "Zn 1.57 -0.48 -1.57", "Se -2.43 0.65 -0.57", "Se 0.57 0.65 2.43", "Se 0.52 -2.46 -0.52", "Se -2.23 -2.14 2.23"]}, "Bader_charges_and_volumes_in_HSE06": "H -0.50 e and 6.9 Å³; Zn +0.89 e and 13.7 Å³", "elastic_dipole_eV": {"HSE06": [1.4, 1.9, 1.4, 0.0, 1.2, 0.0], "DD-r²SCAN": [1.5, 2.0, 1.5, 0.0, 1.3, 0.0], "r²SCAN": [1.3, 1.8, 1.3, 0.0, 1.4, 0.0]}, "relaxation_volume_Å3": {"HSE06": 4.1, "DD-r²SCAN": 4.0, "r²SCAN": 3.7}, "relaxation_volume_with_the_Fermi_level_at_the_conduction_band_Å3": {"HSE06": -7.5, "DD-r²SCAN": -7.3, "r²SCAN": -6.8}, "slopes_of_the_formation_energy": {"meV_per_%_of_biaxial_strain": {"(0 0 1), (1 0 0)": {"HSE06": -17, "DD-r²SCAN": -17, "r²SCAN": -16}, "(0 1 0)": {"HSE06": -7, "DD-r²SCAN": -7, "r²SCAN": -6}}, "meV_per_%_of_strain_under_uniaxial_stress": {"[1 1 0], [1 -1 0], [0 1 1], [0 1 -1]": {"HSE06": -8, "DD-r²SCAN": -9, "r²SCAN": -8}, "[1 0 -1]": {"HSE06": 9, "DD-r²SCAN": 10, "r²SCAN": 11}, "[1 0 1]": {"HSE06": -16, "DD-r²SCAN": -17, "r²SCAN": -16}}}}], "levels": [{"transition": "(+1/-1)", "above_the_valence_band_eV": {"HSE06": 1.76, "DD-r²SCAN": 1.84, "r²SCAN": 1.31}, "growth_of_its_distance_from_the_valence_band_meV_per_GPa": {"HSE06": -37, "DD-r²SCAN": -35, "r²SCAN": -36}, "growth_of_its_distance_from_the_conduction_band_meV_per_GPa": {"HSE06": 109, "DD-r²SCAN": 105, "r²SCAN": 102}}], "agreement_of_the_methods": "Each of the defect's volumes and slopes has 3 methods. Of the 13 that aren't close to zero, they agree on every sign, and their range is a median 6% of the largest size. They agree on the order of the charges' volumes.", "series_in_HSE06": {"hydrostatic_pressure": {"volume_change_%": [-1.5, 0.0, 1.5], "pressure_GPa": [0.97, 0.0, -0.9], "band_gap_eV": [2.406, 2.338, 2.271], "charge_+1": {"change_in_formation_energy_meV": [94, 0, -92], "the_same_at_the_conduction_band_meV": [162, 0, -159], "mean_distance_from_H_to_its_1_nearest_Se_Å": [1.465, 1.466, 1.467]}, "charge_-1": {"change_in_formation_energy_meV": [21, 0, -26], "mean_distance_from_H_to_its_2_nearest_Zn_Å": [1.769, 1.765, 1.761]}, "(+1/-1)_above_the_valence_band_eV": [1.725, 1.761, 1.794]}, "biaxial_strain_on_(0 0 1)_unless_another_is_named": {"strain_%": [-2.0, -1.0, 0.0, 1.0, 2.0], "stress_GPa": [-1.69, -0.82, 0.0, 0.77, 1.49], "volume_change_per_unit_strain": 0.85, "band_gap_eV": [2.35, 2.347, 2.338, 2.248, 2.16], "rise_of_the_valence_top_beyond_its_mean_slope_meV": [60, 28, 0, 51, 98], "what_spin–orbit_coupling_would_add_to_that_rise_meV": [1, 0, 0, -23, -39], "charge_+1": {"change_in_formation_energy_meV": [146, 76, 0, -4, -19], "the_same_at_the_conduction_band_meV": [158, 85, 0, -95, -197], "mean_distance_from_H_to_its_1_nearest_Se_Å": [1.47, 1.467, 1.466, 1.467, 1.468]}, "charge_-1": {"plane": ["(0 1 0)", "(0 1 0)", null, "(0 0 1)", "(0 0 1)"], "change_in_formation_energy_meV": [-43, -20, 0, -67, -128], "mean_distance_from_H_to_its_2_nearest_Zn_Å": [1.76, 1.762, 1.765, 1.761, 1.756]}, "(+1/-1)_above_the_valence_band_eV": [1.666, 1.713, 1.761, 1.73, 1.706]}, "uniaxial_stress_along_[1 1 0]_unless_another_is_named": {"strain_%": [-1.0, 0.0, 1.0], "stress_GPa": [-0.81, 0.0, 0.78], "volume_change_per_unit_strain": 0.43, "band_gap_eV": [2.311, 2.338, 2.292], "rise_of_the_valence_top_beyond_its_mean_slope_meV": [45, 0, 26], "what_spin–orbit_coupling_would_add_to_that_rise_meV": [-19, 0, -5], "charge_+1": {"direction": ["[1 -1 0]", null, "[1 1 0]"], "change_in_formation_energy_meV": [62, 0, -13], "the_same_at_the_conduction_band_meV": [35, 0, -59], "mean_distance_from_H_to_its_1_nearest_Se_Å": [1.466, 1.466, 1.467]}, "charge_-1": {"direction": ["[1 0 -1]", null, "[1 0 1]"], "change_in_formation_energy_meV": [-55, 0, -41], "mean_distance_from_H_to_its_2_nearest_Zn_Å": [1.761, 1.765, 1.764]}, "(+1/-1)_above_the_valence_band_eV": [1.702, 1.761, 1.747]}}, "run_times": ["HSE06 relaxation and search for lower states of the perfect supercell, in the DFT code (256 atoms): 128 s on one H200.", "HSE06 relaxation and search for lower states, in the DFT code, 2 runs (257 atoms): 131 to 146 s each on one H200.", "HSE06 relaxations and searches for lower states under strain of the perfect supercell, in the DFT code, 7 runs (256 atoms): 233 to 467 s each on one H200.", "HSE06 relaxations and searches for lower states under strain, in the DFT code, 2 runs (257 atoms): 979 to 991 s each on one H200.", "DD-r²SCAN relaxation and search for lower states of the perfect supercell, in the DFT code (256 atoms): 177 s on one H200.", "DD-r²SCAN relaxation and search for lower states, in the DFT code, 2 runs (257 atoms): 184 to 191 s each on one H200.", "r²SCAN relaxation and search for lower states of the perfect supercell, in the DFT code (256 atoms): 510 s on 32 vCPUs (Intel Xeon).", "r²SCAN relaxation and search for lower states, in the DFT code, 2 runs (257 atoms): 407 to 534 s each on 32 vCPUs (AMD EPYC, Intel Xeon)."]}